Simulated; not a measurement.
{"formula": "Cs3ScTa2O8", "space_group": "P-3m1", "property": "band gap", "method": {"name": "HSE06, without phonons or spin–orbit coupling, but for the values that name the coupling", "program": "dft"}, "notes": ["HSE06's band edges were sought on its k-mesh, at points where the ground state's bands lie at or near their edges, and where its own levels pointed to a narrower gap. So a place that symmetry doesn't fix is usually taken from those bands, and is only rough.", "The change that spin–orbit coupling makes to the gap is from HSE06 made self-consistent with it.", "Coordinates of k are in the reciprocal axes of the conventional cell."], "structure": {"cell": {"a": 6.128, "c": 8.407}, "sites": [["Cs", "1a", 0, 0, 0], ["Cs", "2d", "1/3", "2/3", 0.2634], ["Sc", "1b", 0, 0, 0.5], ["Ta", "2d", "1/3", "2/3", 0.7101], ["O", "2d", "1/3", "2/3", 0.9251], ["O", "6i", 0.1653, 0.8347, 0.6436]], "relaxed_in": "r²SCAN", "starting_structure": "a guess, made by putting other elements into a known structure and scaling its cell"}, "values": {"band_gap_eV": 6.07, "gap_type": "indirect", "valence_top_at": "near k = (0.33, 0, 0.17)", "conduction_bottom_at": "Γ", "least_direct_gap_eV": 6.16, "least_direct_gap_at": "A", "band_gap_with_spin_orbit_eV": 6.04, "least_direct_gap_with_spin_orbit_eV": 6.13}, "ground_state": {"method": "r²SCAN", "program": "dft", "energy_above_hull_meV_per_atom": 59, "band_gap_eV": 4.91, "band_gap_with_spin_orbit_eV": 4.87, "magnetic_order": "none"}, "notes_on_the_results": {"on_the_method": {"known_error": "In our tests on 35 oxides of early transition metals to which it gave over 4 eV, HSE06's gap was always wider than the measured one, mostly an edge of absorption, by 1.0 eV on average."}}, "run_times": {"this_property": ["HSE06 single point with band energies, 2 runs (14 atoms, 18 k-points): 12 s (bands at 1 k-point) and 19 s (bands at 2 k-points) on 16 vCPUs (Intel Xeon).", "HSE06+SOC single point with band energies (14 atoms, 18 k-points, bands at 1 k-point): 1.7 min on 16 vCPUs (Intel Xeon).", "Together these used 36 vCPU-minutes."]}}